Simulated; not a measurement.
{"formula": "CaPd2Sn3", "space_group": "C2/m", "property": "Bader charges", "method": {"name": "r²SCAN, with Bader's analysis of the density", "program": "our DFT code", "known_error": "In our tests on over 100 crystals, our DFT code's and VASP's mean charges of an element differed by 0.01 e in the median, and by about 0.3 e at most, in perchlorates, where our DFT code's match a calculation with all the electrons."}, "notes": ["Sites are numbered by element in the order of the structure's list, and are given only where an element's atoms differ by 0.05 e or more.", "A Bader charge is not an oxidation state: in a salt it's usually smaller, and in an alloy it also counts how the atoms share the space.", "Our own script averages the atoms' charges, and gives any maximum of the density on a bond between two like atoms of a non-metal or metalloid to those atoms.", "Electrons between the atoms, as in an electride, count as an atom's unless the density has a maximum there.", "The values leave out spin–orbit coupling."], "caution": "The crystal's structure or ground state is in some doubt; see the notes after the results.", "values": {"mean_charges_e": {"Ca": 1.44, "Pd": -0.89, "Sn": 0.11}, "charges_of_unlike_sites_e": {"Pd1": -0.98, "Pd2": -0.84, "Pd3": -0.85, "Sn1": -0.13, "Sn2": 0.19, "Sn3": 0.17, "Sn4": 0.16, "Sn5": 0.06}, "mean_basin_volumes_Å3": {"Ca": 15.4, "Pd": 23.8, "Sn": 24.5}}, "structure": {"cell": {"a": 17.712, "b": 4.386, "c": 11.266, "beta": 110.8}, "sites": [["Ca", "2a", 0, 0, 0], ["Ca", "4i", 0.1593, 0, 0.6995], ["Pd", "4i", 0.1963, 0, 0.1262], ["Pd", "4i", 0.3635, 0, 0.5573], ["Pd", "4i", 0.4735, 0, 0.2099], ["Sn", "2d", 0, 0.5, 0.5], ["Sn", "4i", 0.0352, 0, 0.3415], ["Sn", "4i", 0.2168, 0, 0.3798], ["Sn", "4i", 0.3221, 0, 0.0434], ["Sn", "4i", 0.3782, 0, 0.8158]], "relaxed_in": "r²SCAN", "starting_structure": "a guess, made by putting other elements into a known structure and scaling its cell"}, "ground_state": {"method": "r²SCAN", "program": "our DFT code", "energy_above_hull_meV_per_atom": 81, "magnetic_order": "none"}, "notes_on_the_results": {"notes": ["The remaining notes are on the crystal's structure and ground state.", "The crystal's relaxation moved far from the starting structure."]}, "run_times": {"this_property": ["Our DFT code, r²SCAN single point with Bader charges (18 atoms, 240 k-points): 48 s on 16 vCPUs (Intel Xeon)."]}}